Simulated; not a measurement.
{"formula": "Mg3Rh2P2", "space_group": "Pbcm", "property": "orbital make-up of the electronic states", "method": {"name": "r²SCAN, with Löwdin's projections of the states", "program": "our DFT code", "known_error": "In our tests on 61 crystals, our DFT code and VASP agreed within 0.05 eV on a centre and 1 point on a share nine times in ten, but another choice of orbitals often changes a share by 10 to 60% of itself, and typically moves a centre by 0.1 eV, or by 0.3 for an early metal's d and 0.7 for a metal's p."}, "notes": ["Our DFT code projects the states on free atoms' orbitals, made orthogonal by Löwdin's method, and our own script averages over energy, so counts and shares are approximate.", "A shell's centre is the mean energy of the middle 80% of its filled states, over all its element's atoms, and its marks are the means around their 10% and 90% points. Its count includes its share of the bonds, so a formally empty shell has one too.", "Energies are from the Fermi level, and states are counted down to −12 eV, or −17 for P 3p. A shell may have gaps between its marks, so its centre is a mean and needn't be a level. Weight in a distant band can pull a mark far out, and the centre too.", "Densities of states are of both spins, and are converged to about 5%, except beside narrow peaks and in dips. Those at the Fermi level are averaged over about 0.1 eV, so beside a steep edge they take in its tail."], "caution": "Some of these results are doubtful; see the notes after them.", "values": {"filled_shells": {"Rh 4d": {"electrons_per_atom": 8.6, "centre_eV": -3.19, "lower_mark_eV": -5.7, "upper_mark_eV": -1.4}, "P 3p": {"electrons_per_atom": 4.2, "centre_eV": -4.43, "lower_mark_eV": -6.6, "upper_mark_eV": -1.2}}, "states_at_the_fermi_level_per_eV_per_atom": 0.29, "mean_states_per_eV_per_atom_in_ranges_from_the_fermi_level": {"−1.5 to 0 eV": 0.36, "−0.3 to 0 eV": 0.34, "0 to 0.3 eV": 0.23, "0 to 1.5 eV": 0.28}, "shares_at_the_fermi_level_percent": {"Rh 4d": 30, "P 3p": 28, "the rest": 43}, "states_at_the_fermi_level_per_eV_per_atom_of_its_element": {"Rh 4d": 0.3, "P 3p": 0.28}}, "structure": {"cell": {"a": 5.231, "b": 7.356, "c": 11.834}, "sites": [["Mg", "4d", 0.1276, 0.237, 0.25], ["Mg", "8e", 0.3676, 0.6125, 0.6076], ["Rh", "8e", 0.152, 0.5243, 0.091], ["P", "4c", 0.0897, 0.25, 0], ["P", "4d", 0.3936, 0.6109, 0.25]], "relaxed_in": "r²SCAN", "starting_structure": "a guess, made by putting other elements into another crystal's structure, and relaxing or resizing it with learned potentials"}, "ground_state": {"method": "r²SCAN", "program": "our DFT code", "energy_above_hull_meV_per_atom": 20, "magnetic_order": "none"}, "notes_on_the_results": {"notes": ["Within 1.5 eV of the Fermi level the density of states, per eV and atom and averaged over about 0.1 eV, is highest (0.80) at the lower end of that range. Within 1.5 eV of the Fermi level it is lowest (0.20) at −0.50 eV.", "The rest of the states lies in shells that aren't named, such as most elements' outer s, or in no orbital, as between the atoms. At the Fermi level it is so large that the named shells are a poor description. Most metals' empty p shells aren't projected on, so their neighbours' counts and shares take in part of that weight."]}, "run_times": {"this_property": ["Our DFT code, r²SCAN single point with density of states (28 atoms, 105 k-points, 702-point k-mesh for the density of states): 2.4 min on 16 vCPUs (Intel Xeon)."]}}